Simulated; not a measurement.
{"property": "migration barrier, by several methods", "host": "RbCl", "host_structure": "rock-salt", "defect": "vacancy of Cl", "charge": 1, "unpaired_electrons": 0, "definition": "One hop of an atom of Cl into the fully charged vacancy, over the shortest distance between two sites of that element (in r²SCAN's perfect crystal, 4.68 Å), counted from the lower of its two ends. It had one elastic band, and no other path or form was sought, so it needn't be the barrier to long-range diffusion. That charge needn't be the stable one.", "in_every_method": "The structures are r²SCAN's, in fixed supercells on the host's r²SCAN lattice, and the other methods' values are at those. A method shares the doubts of those that it builds on. There is no zero-point, thermal or spin–orbit term, and the two functionals have no added dispersion term. The supercells have no spin polarisation. A charged cell has a uniform background, and no correction, which would nearly cancel in a barrier.", "check_against_measurements": "The measured barriers were in cubic halides, LiH, MgO and SrTiO₃, and all but one were under 1 eV, so they say little of other oxides, nitrides or higher charges, whose errors may be several times as large.", "methods": [{"method": "r²SCAN", "program": "dft", "how": "Plane-wave PAW DFT at 520 eV, in 216 sites. The structures were relaxed with Γ alone, and the value is from single points with one mean-value k-point.", "known_error": "It missed 18 measured barriers of vacancies in simple salts and oxides by 0.10 eV on average (at worst 0.34 too low).", "barrier_eV": 0.63, "energies_of_the_band's_images_as_relaxed_eV": [0.0, 0.11, 0.46, 0.62, 0.46, 0.11, 0.0]}, {"method": "HSE06", "program": "dft", "how": "r²SCAN's value, plus the change from r²SCAN to HSE06 in self-consistent single points, in 64 sites at 520 eV with one mean-value k-point.", "known_error": "It missed 18 measured barriers of vacancies in simple salts and oxides by 0.12 eV on average (at worst 0.38 too low).", "barrier_eV": 0.62}, {"method": "RPA+ on r²SCAN's orbitals", "program": "dft", "how": "r²SCAN's value, plus the change from r²SCAN to exact exchange with random-phase correlation and a local short-range correction, evaluated once on r²SCAN's orbitals. That is for the whole cell of 64 sites at 500 eV, without the cores' correlation, at the one k-point (½, ½, 0).", "known_error": "It missed 18 measured barriers of vacancies in simple salts and oxides by 0.09 eV on average (at worst 0.33 too low). Another k-point moved its change by up to 0.24 eV in a test with a small gap, and by 0.03 or less in four others.", "barrier_eV": 0.69, "each_run_with_its_scf": ["16.1 minutes on 32 vCPUs, with 18 GiB", "16.8 minutes on 32 vCPUs, with 18 GiB"]}, {"method": "RPA+ on HSE06's orbitals", "program": "dft", "how": "HSE06's value, plus the change from HSE06 to exact exchange with random-phase correlation and a local short-range correction, evaluated once on HSE06's orbitals. That is for the whole cell of 64 sites at 500 eV, without the cores' correlation, at the one k-point (½, ½, 0).", "known_error": "It missed 18 measured barriers of vacancies in simple salts and oxides by 0.09 eV on average (at worst 0.34 too low). Other k-points moved its change by up to 0.05 eV in five hops in Si and Ge.", "barrier_eV": 0.69, "each_run_with_its_scf": ["20.1 minutes on 32 vCPUs, with 23 GiB", "18.6 minutes on 32 vCPUs, with 23 GiB"]}, {"method": "CCSD(T) embedded in RPA+", "program": "dft", "how": "The value in RPA+ on HSE06's orbitals, plus the change when coupled cluster with singles, doubles and perturbative triples replaces it for 64 electrons on and around 1 Cl and 7 Rb, in the same cell and at the same k-point. It keeps about 8 to 11 virtual natural orbitals for each occupied one, with an MP2 correction for more. The rest of the crystal stays in RPA+.", "known_error": "It missed 18 measured barriers of vacancies in simple salts and oxides by 0.09 eV on average (at worst 0.34 too low). A larger region or more virtual orbitals moved it by up to 0.03 eV in five simple closed-shell hops.", "barrier_eV": 0.69, "each_run_with_its_scf_and_rpa": ["79.9 minutes on 60 vCPUs, with 53 GiB", "76.0 minutes on 60 vCPUs, with 52 GiB"]}], "warnings_in_those_runs": {"correlation_precision": "With these settings, the correlated method runs partly below double precision."}, "structures": {"about": "r²SCAN's places in the smaller cell, in Å, of the atoms near the change, at the minimum and then at the saddle, where like atoms are paired by nearness. A star marks CCSD(T)'s region.", "unit_cell_ang": [[6.62, 0.0, 0.0], [0.0, 6.62, 0.0], [0.0, 0.0, 6.62]], "supercell_ang": [[13.24, 0.0, 0.0], [0.0, 13.24, 0.0], [0.0, 0.0, 13.24]], "atoms": ["Cl* 0.00 0.00 0.00 → -1.60 0.31 1.60", "Rb* -3.25 0.00 -0.25 → -3.70 0.01 -0.51", "Rb* 0.24 0.00 3.25 → 0.51 0.01 3.70", "Rb* 0.07 3.32 -0.07 → -0.14 3.29 0.14", "Rb* 0.07 -3.32 -0.07 → -0.09 -3.39 0.09", "Rb* 0.08 0.00 -3.37 → 0.00 0.00 -3.34", "Rb* 3.37 0.00 -0.08 → 3.34 0.00 0.00", "Rb* -3.25 3.50 3.25 → -3.05 3.29 3.05"]}, "run_times": ["r²SCAN relaxation of the crystal, in the DFT code (8 atoms): 14 s on 16 vCPUs (AMD EPYC).", "r²SCAN relaxation, in the DFT code, 4 runs (63 to 215 atoms): 15 to 106 s each on 16 vCPUs (AMD EPYC).", "r²SCAN elastic band, in the DFT code, 2 runs (63 to 215 atoms): 56 to 248 s each on 32 vCPUs (AMD EPYC).", "r²SCAN single point, in the DFT code, 4 runs (63 to 215 atoms): 13 to 116 s each on 16 vCPUs (AMD EPYC).", "HSE06 single point, in the DFT code, 2 runs (63 atoms): 72 to 75 s each on 16 vCPUs (AMD EPYC).", "RPA+ single point on r²SCAN's orbitals, in the DFT code, 2 runs (63 atoms): 966 to 1,008 s each on 32 vCPUs (AMD EPYC).", "RPA+ single point on HSE06's orbitals, in the DFT code, 2 runs (63 atoms): 1,120 to 1,210 s each on 32 vCPUs (AMD EPYC).", "CCSD(T) within RPA+ single point on HSE06's orbitals, in the DFT code, 2 runs (63 atoms): 4,561 to 4,795 s each on 60 vCPUs (Intel Xeon)."]}